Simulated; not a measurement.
{"formula": "Hf5P2Te4", "space_group": "R-3m", "property": "plasma frequency and Fermi velocity", "method": {"name": "r²SCAN+rVV10", "program": "The DFT code and BoltzTraP2 26.3.1", "known_error": "In our tests on 28 metals, its plasma frequencies missed the measured ones by 13% in the median and were mostly too high, most of all in the magnets Fe and FeSn, at 1.7 and 2.6 times the measured."}, "notes": ["BoltzTraP2 interpolated the bands from 1600 irreducible k-points. The sums over the Fermi surface are at 300 K, without spin–orbit coupling. The plasma frequency is Drude's, unscreened. All electrons are taken to have one mean free path λ, which isn't calculated. Correlations that make electrons heavier are left out."], "structure": {"cell": {"a": 3.774, "c": 61.148}, "sites": [["Hf", "3a", 0, 0, 0], ["Hf", "6c", 0, 0, 0.0638], ["Hf", "6c", 0, 0, 0.4418], ["P", "6c", 0, 0, 0.2477], ["Te", "6c", 0, 0, 0.139], ["Te", "6c", 0, 0, 0.3642]], "relaxed_in": "r²SCAN+rVV10", "starting_structure": "a guess, made by putting other elements into another crystal's structure, and relaxing or resizing it with learned potentials"}, "values": {"plasma_frequency_eV": 2.11, "rms_fermi_velocity_1e5_m_per_s": 3.88, "resistivity_times_mean_free_path_1e-16_ohm_m2": 52.4, "lowest_plasma_frequency_eV": 0.91, "highest_plasma_frequency_eV": 2.5, "resistivity_times_mean_free_path_along_best_axis_1e-16_ohm_m2": 38.0, "resistivity_times_mean_free_path_along_worst_axis_1e-16_ohm_m2": 216}, "ground_state": {"method": "r²SCAN+rVV10", "program": "dft", "energy_above_hull_meV_per_atom": 45, "magnetic_order": "none"}, "notes_on_the_results": {"notes": ["The plasma frequency is 2.50 eV in the ab plane and 0.91 along c, with a root mean square of 2.11. On their own k-mesh, these sums have 0.26 states per eV and atom at the Fermi level.", "The resistivity times λ is 38.0 × 10⁻¹⁶ Ω m² in the ab plane and 216 along c, with a harmonic mean of 52.4."]}, "run_times": {"this_property": ["r²SCAN+rVV10 single point with band energies, 9 runs (11 atoms, 256 k-points): from 6 s (bands at 40 k-points) to 95 s (bands at 1,600 k-points) on 16 vCPUs (AMD EPYC), summing to 4.8 min.", "BoltzTraP2, band interpolation and Boltzmann transport, 5 runs (11 atoms): from 4 s (7 bands, 40 irreducible k-points) to 16 s (8 bands, 1,600 irreducible k-points) on 4 vCPUs (Intel Xeon), summing to 35 s.", "Together these used 79 vCPU-minutes."]}}